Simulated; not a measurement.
{"property": "segregation of a dopant, solute or vacancy to a planar fault", "host": "CdTe", "host_structure": "zinc-blende", "fault": "coherent twin boundary on (1 1 1)", "guest": "Hg on a site of Cd, neutral", "series": ["Guests on sites of Cd at the coherent twin boundary on (1 1 1) in zinc-blende CdTe"], "definition": "A segregation energy is that of the cell with the guest at a site, less that with it at the reference, 9.0 Å from the fault's middle. A negative one means that the fault binds the guest. The twin is a rotated one, which keeps the crystal's polarity. The record is for this charge alone, which needn't be the stable one.", "method": "r²SCAN, with plane waves and PAW, in a fixed periodic cell of 240 sites, in which the faults lie 19 Å apart and the guest 16.1 Å from its images. The learned potential PET-MAD, which knows no charge, relaxed 20 starts, with the guest or its neighbours pushed off each site. r²SCAN relaxed every atom, from each ideal site, shaken and without symmetry. The plane waves faded out smoothly about a cutoff of 390 eV, with Gaussian smearing of 0.01 eV, and energies are taken to zero width. The k-mesh was 2×2×1, shifted off Γ. The DFT code's search for lower electronic states ran on each final structure, and included magnetic ones. HSE06 and PBEsol repeated the main sites as single points on r²SCAN's structures, at 330 and 330 eV. The structures were scaled by 0.990 for PBEsol, which brings the pure host to that functional's own volume. There is no spin–orbit coupling, and no vibration or temperature. Neighbours are listed out to 3.46 Å, or to 1.22 times the nearest one's distance if that is more.", "known_errors": "No segregation energy has been checked against a measurement. Wider or longer cells moved ten guests' energies by 0.003 eV (3%) on average, and at most by 0.019. A search with about three times the starts, and harder shakes, changed one of 32 cases drawn at random by over 0.01 eV: an interstitial H, by 0.08. None of those guests had a lone pair.", "segregation_energy_on_the_site_nearest_the_fault's_middle_eV": {"r2SCAN": 0.002, "HSE06": 0.002, "PBEsol": 0.002}, "agreement": "Every method is within 0.01 of zero.", "lowest_site_near_the_fault": {"height_ang": -5.21, "segregation_energy_eV": {"r2SCAN": 0.001, "HSE06": 0.001, "PBEsol": 0.001}}, "sites": [{"height_ang": -1.42, "segregation_energy_eV": {"r2SCAN": 0.002, "HSE06": 0.002, "PBEsol": 0.002}, "r2SCAN": {"without_the_guest": {"stacking": "hexagonal", "neighbours_ang": "4 Te at 2.842", "bader_charge_e": 0.62}, "neighbours_ang": "4 Te at 2.850", "move_off_the_site_ang": 0.0, "bader_charge_e": 0.21, "gap_on_a_mesh_that_misses_the_band_edges_eV": 1.75}}, {"height_ang": 2.37, "segregation_energy_eV": {"r2SCAN": 0.005, "HSE06": 0.005, "PBEsol": 0.005}, "r2SCAN": {"without_the_guest": {"stacking": "cubic", "neighbours_ang": "4 Te at 2.840", "bader_charge_e": 0.62}, "neighbours_ang": "1 Te at 2.843, 3 Te at 2.849", "move_off_the_site_ang": 0.01, "bader_charge_e": 0.21, "gap_on_a_mesh_that_misses_the_band_edges_eV": 1.75}}, {"height_ang": -5.21, "segregation_energy_eV": {"r2SCAN": 0.001, "HSE06": 0.001, "PBEsol": 0.001}, "r2SCAN": {"without_the_guest": {"stacking": "cubic", "neighbours_ang": "4 Te at 2.840", "bader_charge_e": 0.62}, "neighbours_ang": "4 Te at 2.848", "move_off_the_site_ang": 0.0, "bader_charge_e": 0.2, "gap_on_a_mesh_that_misses_the_band_edges_eV": 1.75}}, {"height_ang": 6.16, "segregation_energy_eV": {"r2SCAN": 0.0}, "r2SCAN": {"without_the_guest": {"stacking": "cubic", "neighbours_ang": "4 Te at 2.840", "bader_charge_e": 0.62}, "neighbours_ang": "4 Te at 2.848", "move_off_the_site_ang": 0.0, "bader_charge_e": 0.2, "gap_on_a_mesh_that_misses_the_band_edges_eV": 1.75}}, {"height_ang": -9.0, "role": "the reference", "stands_at_eV": 0.0, "r2SCAN": {"without_the_guest": {"stacking": "cubic", "neighbours_ang": "4 Te at 2.840", "bader_charge_e": 0.62}, "neighbours_ang": "4 Te at 2.848", "move_off_the_site_ang": 0.0, "bader_charge_e": 0.2, "gap_on_a_mesh_that_misses_the_band_edges_eV": 1.75}}], "change_in_the_fault's_energy_for_each_percent_of_those_sites_mJ_per_m2": {"about": "It's an estimate for dilute guests spread at random, with no segregation. One part sums the energies on the 3 atomic planes of Cd nearest the fault, and is uncertain by about 0.1, from the reference alone. The other is from the fault's own stress, as each per cent changes the lattice by +0.002%, taken as alike along all axes.", "r2SCAN": 0.1, "its_parts": {"from_the_sites": 0.1, "from_the_lattice": 0.0}}, "relaxation_volume_at_the_reference_from_the_cell's_pressure_r2SCAN_ang3": 0.5, "clean_fault_r2SCAN": {"energy_mJ_per_m2": 4.6, "expansion_along_the_normal_ang": 0.01, "volume_for_each_site_ang3": 35.27}, "perfect_crystal_r2SCAN": {"space_group": "F-43m (216)", "unstrained_cell_to_which_the_indices_refer": {"a_ang": 6.558, "b_ang": 6.558, "c_ang": 6.558, "alpha": 90.0, "beta": 90.0, "gamma": 90.0}, "bulk_modulus_at_fixed_shape_and_sites_GPa": 40, "unstrained_gap_eV": 1.17}, "structures_r2SCAN": {"about": "The atoms are those nearest the guest, in Å from it, with z along the fault's normal.", "cell_ang": [[13.911, -8.031, 0.0], [0.0, 16.063, 0.0], [0.0, 0.0, 37.88]], "at_a_height_of_-1.42_ang": ["Hg 0.000 0.000 0.000", "Te 2.323 1.344 -0.954", "Te -0.003 -2.684 -0.954", "Te -2.327 1.343 -0.952", "Te -0.003 0.001 2.853", "Cd 4.635 0.000 0.002", "Cd 2.318 -4.014 0.001", "Cd 2.315 4.019 0.002", "Cd -2.323 -4.015 0.003", "Cd -4.640 0.000 0.001", "Cd -2.320 4.018 0.002", "Cd 2.315 1.339 -3.793", "Cd -0.002 -2.675 -3.793", "Cd -2.320 1.339 -3.790", "Cd 2.318 1.341 3.792", "Cd -0.002 -2.678 3.792", "Cd -2.323 1.341 3.792"], "at_the_reference": ["Hg 0.000 0.000 0.000", "Te 2.324 1.343 -0.950", "Te -0.002 -2.685 -0.949", "Te -2.326 1.343 -0.948", "Te -0.002 0.000 2.849", "Cd 4.636 -0.001 0.001", "Cd 2.319 -4.015 0.001", "Cd 2.318 -1.339 3.786", "Cd 2.316 1.338 -3.789", "Cd 2.316 4.018 0.002", "Cd -2.322 -4.015 0.002", "Cd -0.001 -2.676 -3.788", "Cd -0.002 2.679 3.786", "Cd -2.319 1.338 -3.787", "Cd -2.322 -1.339 3.786", "Cd -4.639 -0.001 0.001", "Cd -2.319 4.018 0.002"]}, "run_times": ["r²SCAN relaxation of the perfect crystal, in the DFT code (2 atoms): 9 s on 8 vCPUs (AMD EPYC).", "r²SCAN relaxation of a fault, with single points of it and of the perfect crystal, in the DFT code (20 atoms): 92 s on 16 vCPUs (AMD EPYC).", "a search of a guest's sites and forms on the learned potential PET-MAD (240 atoms): 60 s on 16 vCPUs (Intel Xeon).", "r²SCAN runs of the wide cell without a guest, in the DFT code, 2 runs (240 atoms): 52 to 356 s each on 16 vCPUs (AMD EPYC).", "r²SCAN relaxation and single point of a guest at one site, in the DFT code, 5 runs (240 atoms): 415 to 517 s each on 32 vCPUs (AMD EPYC).", "HSE06 single points on r²SCAN's structures, in the DFT code (240 atoms): 243 s on one H100.", "PBEsol search for the perfect crystal's volume, in the DFT code (2 atoms): 4 s on 8 vCPUs (AMD EPYC).", "PBEsol single points on r²SCAN's structures, in the DFT code, 2 runs (240 atoms): 148 to 150 s each on 32 vCPUs (AMD EPYC).", "PBEsol single points on r²SCAN's structures, in the DFT code, 2 runs (240 atoms): 255 to 343 s each on 16 vCPUs (AMD EPYC, Intel Xeon)."]}